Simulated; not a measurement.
{"property": "nucleation of a metal on a surface: a small cluster, flat against heaped", "metal": "Al", "atoms": 6, "substrate": "bare θ-TaN(0001), ending in Ta", "series": ["Al clusters on bare θ-TaN(0001), ending in Ta, by the number of atoms", "Clusters of 6 atoms on bare θ-TaN(0001), ending in Ta, by the metal", "Clusters of 6 Al atoms, by the substrate"], "slab": "The slab was cut from the bulk crystal, with 7 atomic layers, and Ta outermost on both sides. The lowest 3 are held at the bulk's places. Its cell has 84 atoms. θ-TaN has the structure of WC, and isn't the usual hexagonal phase, ε. Barrier films are mostly cubic or amorphous.", "method": "Plane-wave PAW DFT, with a dipole correction, a 3×3 k-mesh and 0.15 eV of Gaussian smearing, from which the energies are extrapolated to none. PBEsol (cutoff 510 eV) chose the structures. r²SCAN+rVV10 (510 eV) and RPBE (510 eV) relaxed those again wherever they give a value, with no wider search. All are on r²SCAN+rVV10's lattice. In the DFT code each final energy had a search for lower electronic states with collinear spins, which doesn't try every magnetic order. There is no spin–orbit, zero-point or thermal term, and no vibrations were calculated. The free atom is in each method's lowest state, which needn't be the real atom's.", "search": "The learned potentials PET-MAD-S v1.6.0 and PET-OMat-S v1.0.0 (with D3) and a third one relaxed 510 random, grown and altered starts, and any that split or came within 4.3 Å of its periodic image was dropped. PBEsol at 450 eV on a 2×2 k-mesh shifted off Γ began to relax 16 of their low structures, and went on with 2, of which 2 had the full settings. A potential also chose some of the relaxations' steps, but every structure here ends on DFT's own forces (at most 0.06 eV/Å, or 0.08 in the other relaxed methods).", "definitions": "A cluster is heaped if an atom sits on top of others, or stands over 1.2 Å above one and clearly further from the slab, so an upright one counts. Any other is called flat, and can be tilted, puckered or even three-dimensional. Either may be a saddle. One under which a bond of the slab has parted counts apart, as reacted. Reactions, alloying and defects weren't searched for. But for their difference, the energies are of the lower of flat and heaped, and a positive binding is a gain.", "known_errors": "This method missed our own marks against measurements. In r²SCAN+rVV10, dimers' binding on metals had a median error of 47% (0.09 eV; always guessing the measured median gives 34%), too strong in 6 of 14, with the right sign in 10 of 11 changes over 0.1 eV. Lone atoms' binding, nearly all on metals, had a median error of 26% (0.53 eV; always guessing the measured median gives 15%), too strong in 21 of 26, with the right sign in 48 of 62 changes over 0.1 eV. Whether the flat cluster of six is the lower gave the observed wetting in 50 of 59 pairs, and wrongly said 'wets' in 9 and 'does not wet' in 0, while guessing that metals alone are wetted gets 50. No nitride, silica or passivated face was among these. A search of twice the effort from another seed, on 25 random pairs of this sort, ended over 0.1 eV lower for 8 of 129 structures and as much higher for 1 (by at most 1.2 eV, or 11% of that one's binding against free atoms). It found 6 forms that the first hadn't, and missed 3. With a denser mesh (and a metal one layer thicker) or a wider sheet, the binding per atom of 12 clusters of four against free atoms moved by at most 0.09 eV (2%). Heaped less flat moved by at most 0.11 eV (10% of its mean size), but for one case whose new search missed the lowest heap, by 2.0 eV.", "doubts": ["Some of these results are doubtful; see the notes after them."], "energies_eV": {"heaped less flat, for the whole cluster (positive if flat is lower)": {"PBEsol": 1.78, "r²SCAN+rVV10": 1.65, "RPBE": 1.61}, "binding per atom, against lone adatoms": {"PBEsol": 0.64, "r²SCAN+rVV10": 0.56, "RPBE": 0.54}, "binding of the last atom, against a lone adatom": {"PBEsol": 1.11, "r²SCAN+rVV10": 1.07, "RPBE": 0.98}, "energy per atom over the bulk metal": {"PBEsol": -0.91, "r²SCAN+rVV10": -0.99, "RPBE": -0.84}, "binding per atom, against free atoms": {"PBEsol": 4.72, "r²SCAN+rVV10": 4.73, "RPBE": 4.0}, "binding against two clusters, of 4 and 2 atoms": {"PBEsol": 1.87, "r²SCAN+rVV10": 1.89, "RPBE": 1.67}, "binding against two clusters, of 3 and 3 atoms": {"PBEsol": 1.4, "r²SCAN+rVV10": 1.46, "RPBE": 1.27}}, "agreement_on_the_sign": {"heaped less flat, for the whole cluster (positive if flat is lower)": "all 3 methods agree", "binding per atom, against lone adatoms": "all 3 methods agree"}, "structures_in_PBEsol": {"surface_cell_ang": [[10.15, 0.0], [-5.07, 8.79]], "flat": {"shape": "planar", "raised_atoms": 0, "distances_between_neighbours_ang": [2.67, 2.67, 2.67, 2.67, 2.67, 2.67, 2.88, 2.88, 2.88], "each_atom's_nearest_in_the_slab_ang": ["Ta 2.71, Ta 2.71, Ta 2.93", "Ta 2.71, Ta 2.71, Ta 2.93", "Ta 2.81, Ta 2.81, Ta 2.82", "Ta 2.81, Ta 2.81, Ta 2.82", "Ta 2.81, Ta 2.81, Ta 2.82", "Ta 2.71, Ta 2.71, Ta 2.93"], "heights_over_the_clean_slab's_highest_atom_but_H_ang": [2.18, 2.18, 2.22, 2.22, 2.22, 2.18], "largest_move_of_a_slab_atom_but_H_ang": 0.06, "bader_charge_e": 0.16, "atoms'_Hirshfeld_moments_muB": [0.0, 0.0, 0.0, 0.0, 0.0, 0.0], "moment_of_the_cell_muB": 0.0, "work_function_eV": 4.32, "binding_within_the_cluster_lifted_off_and_frozen_eV": 11.54, "binding_of_that_frozen_cluster_to_the_slab_eV": 16.75, "distance_to_its_periodic_image_ang": 5.4, "atoms_from_its_middle_ang": ["Al 3.08 0.00 -0.02", "Al -1.54 2.67 -0.02", "Al -1.66 0.00 0.02", "Al 0.83 -1.44 0.02", "Al 0.83 1.44 0.02", "Al -1.54 -2.67 -0.02"], "nearest_slab_atoms_ang": ["Ta -2.59 1.45 -2.20", "Ta 0.04 2.97 -2.20", "Ta 2.55 -1.52 -2.20", "Ta 2.55 1.52 -2.20", "Ta 0.04 -2.97 -2.20", "Ta -2.59 -1.45 -2.20", "Ta 0.00 0.00 -2.26", "Ta -2.53 -4.37 -2.19", "Ta 5.05 0.00 -2.19", "Ta -2.53 4.37 -2.19"]}, "heaped": {"shape": "three-dimensional", "raised_atoms": 1, "distances_between_neighbours_ang": [2.56, 2.56, 2.63, 2.64, 2.65, 2.65, 2.65, 2.73, 2.73, 2.88], "each_atom's_nearest_in_the_slab_ang": ["Ta 2.66, Ta 2.69", "Ta 2.65, Ta 2.65", "Ta 2.66, Ta 2.69", "Ta 2.67, Ta 2.85, Ta 2.87", "Ta 3.42", "Ta 2.67, Ta 2.84, Ta 2.88"], "heights_over_the_clean_slab's_highest_atom_but_H_ang": [2.19, 2.12, 2.2, 2.22, 3.5, 2.22], "largest_move_of_a_slab_atom_but_H_ang": 0.15, "bader_charge_e": 0.32, "atoms'_Hirshfeld_moments_muB": [0.0, 0.0, 0.0, 0.0, 0.0, 0.0], "moment_of_the_cell_muB": 0.0, "work_function_eV": 4.16, "binding_within_the_cluster_lifted_off_and_frozen_eV": 12.15, "binding_of_that_frozen_cluster_to_the_slab_eV": 14.36, "distance_to_its_periodic_image_ang": 5.7, "atoms_from_its_middle_ang": ["Al 0.75 -2.24 -0.21", "Al 2.15 0.00 -0.29", "Al 0.75 2.24 -0.21", "Al -1.77 -1.45 -0.19", "Al -0.09 0.00 1.09", "Al -1.78 1.44 -0.19"], "nearest_slab_atoms_ang": ["Ta 1.96 -1.49 -2.46", "Ta 1.96 1.50 -2.46", "Ta -3.22 1.48 -2.43", "Ta -3.22 -1.47 -2.43", "Ta -0.68 -2.95 -2.38", "Ta -0.68 2.96 -2.38", "Ta -0.54 0.00 -2.31", "Ta 4.45 0.01 -2.42", "Ta 1.88 -4.39 -2.38", "Ta 1.87 4.40 -2.38"]}}, "lone_adatom": {"binding_against_the_free_atom_eV": {"PBEsol": 4.08, "r²SCAN+rVV10": 4.18, "RPBE": 3.45}, "in_PBEsol": {"each_atom's_nearest_in_the_slab_ang": ["Ta 2.69, Ta 2.69, Ta 2.69"], "heights_over_the_clean_slab's_highest_atom_but_H_ang": [2.05], "largest_move_of_a_slab_atom_but_H_ang": 0.05, "bader_charge_e": 0.05, "atoms'_Hirshfeld_moments_muB": [0.0], "moment_of_the_cell_muB": 0.0, "work_function_eV": 4.64}}, "free_atom's_unpaired_electrons": {"PBEsol": 1.0, "r²SCAN+rVV10": 1.0, "RPBE": 1.0}, "bulk_metal_cohesive_energy_eV": {"PBEsol": 3.81, "r²SCAN+rVV10": 3.74, "RPBE": 3.16}, "clean_slab_in_PBEsol": {"work_function_eV": 5.13}, "other_runs": "Those of the lone adatom, the clean slab and the other references are in this pair's record of two atoms, and each smaller cluster's in its own.", "notes_on_the_results": {"doubts": ["With 4 and 5 Al a learned potential gave a lower structure that came too near its periodic image, such as an endless chain, so a larger cell may hold a lower and longer shape.", "The program questioned the state or energy of the heaped cluster in r²SCAN+rVV10 (unconfirmed_state) and the clean slab in r²SCAN+rVV10 (lower_energy_magnetic_state, unconfirmed_state).", "The clean slab is magnetic in r²SCAN+rVV10, which may be an artefact, and the energies there include whatever of that magnetism the metal quenches."]}, "run_times": ["relaxations with a learned potential, and not DFT, 5 runs (90 atoms): 1 to 41 s each on one shared H100.", "search for a cluster's structures on the learned potential PET-MAD-S v1.6.0 (90 atoms): 433 s on 8 vCPUs (Intel Xeon).", "search for a cluster's structures on the learned potential PET-OMat-S v1.0.0 (90 atoms): 455 s on 8 vCPUs (Intel Xeon).", "PBEsol points of a first look at a cluster, in the DFT code, 4 runs (90 atoms): 84 to 111 s each on 8 vCPUs (AMD EPYC, Intel Xeon).", "PBEsol points of a first look at a cluster (first steps chosen on PET-MAD-S v1.6.0, corrected to them), in the DFT code, 4 runs (90 atoms): 77 to 121 s each on 8 vCPUs (AMD EPYC, Intel Xeon).", "PBEsol points of a first look at a cluster (first steps chosen on PET-OMat-S v1.0.0, corrected to them), in the DFT code, 8 runs (90 atoms): 86 to 162 s each on 8 vCPUs (AMD EPYC, Intel Xeon).", "PBEsol points that relax a cluster, with the search for lower states, in the DFT code, 2 runs (90 atoms): 1,188 to 1,506 s each on 16 vCPUs (AMD EPYC 9755, Intel Xeon).", "r²SCAN+rVV10 points that relax a cluster, with the search for lower states, in the DFT code, 2 runs (90 atoms): 3,251 to 3,801 s each on 16 vCPUs (AMD EPYC, Intel Xeon).", "RPBE points that relax a cluster, with the search for lower states, in the DFT code, 2 runs (90 atoms): 611 to 815 s each on 16 vCPUs (AMD EPYC).", "PBEsol single points of a cluster lifted off its slab, with the search for lower states, in the DFT code, 2 runs (6 atoms): 26 to 54 s each on 8 vCPUs (AMD EPYC)."]}